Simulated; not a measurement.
{"formula": "YGaTe3", "space_group": "Ama2", "property": "Bader charges", "method": {"name": "r²SCAN+rVV10, with Bader's analysis of the density", "program": "our DFT code", "known_error": "In our tests on over 100 crystals, our DFT code's and VASP's mean charges of an element differed by 0.01 e in the median, and by about 0.3 e at most, in perchlorates, where our DFT code's match a calculation with all the electrons."}, "notes": ["Sites are numbered by element in the order of the structure's list, and are given only where an element's atoms differ by 0.05 e or more.", "A Bader charge is not an oxidation state: in a salt it's usually smaller, and in an alloy it also counts how the atoms share the space.", "Our own script averages the atoms' charges, and gives any maximum of the density on a bond between two like atoms of a non-metal or metalloid to those atoms.", "The values leave out spin–orbit coupling.", "The remaining notes are on the crystal's structure and ground state.", "Without spin–orbit coupling, a narrow gap in r²SCAN+rVV10 of a compound of Sb, Te, Hg or Tl can be too wide as well as too narrow.", "With spin–orbit coupling a gap in r²SCAN+rVV10 is usually too narrow, so it needn't be nearer the real one than the gap without."], "structure": {"cell": {"a": 4.266, "b": 23.641, "c": 7.068}, "sites": [["Y", "4b", 0.25, 0.168, 0], ["Ga", "4b", 0.25, 0.3784, 0.0747], ["Te", "4b", 0.25, 0.0687, 0.7189], ["Te", "4b", 0.25, 0.2769, 0.2401], ["Te", "4b", 0.25, 0.3959, 0.7139]], "relaxed_in": "r²SCAN+rVV10", "starting_structure": "a guess, made by putting other elements into a known structure and scaling its cell"}, "values": {"mean_charges_e": {"Y": 1.86, "Ga": 0.7, "Te": -0.85}, "charges_of_unlike_sites_e": {"Te1": -0.63, "Te2": -1.04, "Te3": -0.89}, "mean_basin_volumes_Å3": {"Y": 16.4, "Ga": 18.3, "Te": 46.5}}, "ground_state": {"method": "r²SCAN+rVV10", "program": "our DFT code", "energy_above_hull_meV_per_atom": 55, "magnetic_order": "none"}, "notes_on_the_results": {"notes": ["The basins leave out 2% of the cell, where the density is under 0.001 electrons per bohr³."]}, "run_times": {"this_property": ["Our DFT code, r²SCAN+rVV10 single point with Bader charges (10 atoms, 112 k-points): 59 s on 4 vCPUs (AMD EPYC)."]}}